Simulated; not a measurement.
{"material": "Fm-3m K₂SnCl₆(110) on R-3m B(11-20)", "family": "junctions of semiconductors and insulators", "design": {"substrate": "B", "film": "K2SnCl6", "fit": 1}, "method": "One abrupt interface between two stoichiometric slabs in vacuum, at 0 K, with the film strained to the substrate. Each crystal was relaxed beforehand in r²SCAN+rVV10 in VASP. The learned potential PET-MAD ranked its faces and endings, and with D3 chose the arrangement, and but for a ferromagnet set the film's thinning and inner displacements and each slab's far face, which DFT holds as they are. r²SCAN+rVV10 in our DFT code (PAW, 480 eV, dipole correction) relaxed up to 6 Å on each side of the interface, and the same atoms of each slab alone, for up to three pairs of endings. The values are those of the pair with the highest work of separation less what its two cuts cost in the potential. Band edges are those of the unstrained bulk crystals in HSE06, plus any spin–orbit shift from r²SCAN in VASP, lined up by the atoms' potentials in each slab's middle, and followed to the interface along any field there.", "check_against_measurements": {"summary": "The valence offsets were compared with published measurements on 103 pairs, whatever face was measured, and the conduction offsets on 40, many of them derived from measured gaps. They were 0.91 and 0.93 eV off (root mean square). Half of the valence offsets were within 0.38 eV, but 19 missed by over 1 eV, and the worst by 3.9 eV. Sorted afterwards, those with a face that is said to be made neutral by a partly filled plane, or with a warning of a field, did no better than predicting no change, and those with a gap of over 6 eV were about 1.2 eV off. The work and the dipole are unchecked. About a fifth of the library was added after this comparison: most of its magnets, ordered alloys and semimetals, every crystal of over 24 atoms, and those with Pr, Nd or a noble gas.", "properties": {"valence offset": {"bar": "missed, with a mean error in a change of 0.92 eV, against a bar of 0.35 and 1.76 for predicting no change", "least_change_taken_as_resolved": "0.95 eV"}, "conduction offset": {"bar": "missed, with a mean error in a change of 0.70 eV, against a bar of 0.35 and 1.42 for predicting no change", "least_change_taken_as_resolved": "0.95 eV"}}}, "warnings": ["Nothing tests whether the two crystals would react, or whether this interface could be grown. Other faces, endings or oxygen contents can give very different values."], "caution": "Some of these results are doubtful; see the notes after them.", "substrate": {"formula": "B", "space_group": "R-3m", "lattice_lengths_A": [4.896, 4.896, 12.508], "face": "(11-20)", "cells_in_the_ending": 1, "outer_planes_before_relaxing": "B₂, B₂ at 0.6 Å, B₄ at 1.4 Å, B₄ at 2.4 Å", "hse06_gap_eV": 2.05, "spin_orbit_coupling_included": false, "bare_ionisation_energy_eV": 4.12, "bare_electron_affinity_eV": 2.07}, "film": {"formula": "K2SnCl6", "space_group": "Fm-3m", "lattice_lengths_A": [9.881, 9.881, 9.881], "face": "(110)", "cells_in_the_ending": 1, "outer_planes_before_relaxing": "Cl₂, K₂SnCl₂ at 1.7 Å", "hse06_gap_eV": 3.7, "spin_orbit_coupling_included": true, "bare_ionisation_energy_eV": 8.25, "bare_electron_affinity_eV": 4.55}, "fit": "1 cell of K₂SnCl₆(110) on 2 of B(11-20), with [1-10] along [2-201], in 70.7 Å² and 222 atoms; the film is strained by +3.4% and −0.9% in the plane and −0.4% along its normal", "values": {"valence_offset_eV": -3.87, "conduction_offset_eV": -2.22, "work_of_separation_J_per_m2": 1.15, "shortest_distance_across_A": 1.83, "interface_dipole_eV": 0.26, "alignment": "a broken gap (type III), with the lower conduction edge in K₂SnCl₆ and the higher valence edge in B"}, "standard_errors": {"valence_offset_eV": 0.2, "conduction_offset_eV": 0.2}, "definitions": {"valence_offset_eV": "The film's valence edge less the substrate's.", "conduction_offset_eV": "The film's conduction edge less the substrate's.", "work_of_separation_J_per_m2": "The energy to part the interface into two relaxed slabs, with the film still strained.", "shortest_distance_across_A": "The shortest distance between an atom of the substrate and one of the film.", "interface_dipole_eV": "How far joining raises the film's levels against the substrate's, from where a common vacuum level puts them.", "standard_errors": "Rough allowances for tied endings, a field in a slab or charge in r²SCAN's bands. They aren't statistical, and leave out the method's own error."}, "search": ["the learned potential PET-MAD, with D3's dispersion, relaxed 32 placings, and has a work of separation of 1.41 J/m² for this one", "B ends, before relaxing and in one cell of its face, in B₂, B₂ at 0.6 Å, B₄ at 1.4 Å, B₄ at 2.4 Å", "K₂SnCl₆ ends, before relaxing and in one cell of its face, in Cl₂, K₂SnCl₂ at 1.7 Å"], "other_endings": [], "bonding": "shortest distance across 1.83 Å (Cl–B, the film's atom first); contacts within 1.17 times their covalent radii and 0.7 Å of both atoms' shortest: Cl–B 5.7 per nm² at 1.83–1.93 Å", "structure": {"cell_A": [[0.279, 7.019, 0.0], [-10.075, 0.0, 0.0], [0.0, 0.0, 53.76]], "symbols": "B B B B B B B B B B B B B B B B B B B B B B B B B B B B B B B B B B B B B B B B B B B B B B B B B B B B B B B B B B B B B B B B B B B B B B B B B B B B B B B B B B B B B B B B B B B B B B B B B B B B B B B B B B B B B B B B B B B B B B B B B B B B B B B B B B B B B B B B B B B B B B B B B B B B B B B B B B B B B B B B B B B B B B B B Cl Cl K K Sn Cl Cl Cl Cl Cl Cl K K Sn Cl Cl Cl Cl Cl Cl K K Sn Cl Cl Cl Cl Cl Cl K K Sn Cl Cl Cl Cl Cl Cl K K Sn Cl Cl Cl Cl Cl Cl K K Sn Cl Cl Cl Cl", "substrate_atoms": 168, "positions_from_the_learned_potential_A": [[-4.2, 3.04, 7.35], [-0.55, 3.97, 7.35], [-0.55, 2.41, 7.87], [-4.21, 4.59, 7.87], [-3.18, 3.44, 8.67], [-1.57, 3.57, 8.66], [-0.63, 5.17, 8.7], [-4.12, 1.84, 8.7], [-4.07, 4.7, 9.55], [-0.68, 2.31, 9.55], [-1.49, 6.45, 9.55], [-3.27, 0.56, 9.54], [-0.59, 4.02, 10.09], [-4.16, 2.99, 10.1], [-3.07, 5.89, 10.16], [-1.68, 1.13, 10.16], [-0.56, 6.93, 11.05], [-4.2, 0.08, 11.05], [-3.18, 1.53, 11.05], [-1.58, 5.48, 11.05], [-1.67, 1.17, 11.92], [-3.09, 5.85, 11.92], [-4.18, 2.99, 12.04], [-0.58, 4.03, 12.04], [-3.24, 0.52, 12.48], [-1.52, 6.5, 12.48], [-0.7, 2.33, 12.62], [-4.06, 4.69, 12.62], [-3.21, 3.44, 13.49], [-1.55, 3.58, 13.49], [-0.54, 5.06, 13.49], [-4.21, 1.96, 13.49], [-4.06, 4.69, 14.36], [-0.7, 2.33, 14.36], [-1.52, 6.5, 14.49], [-3.24, 0.52, 14.49], [-0.58, 4.03, 14.93], [-4.18, 2.99, 14.93], [-3.08, 5.84, 15.06], [-1.68, 1.18, 15.06], [-0.55, 6.95, 15.94], [-4.21, 0.07, 15.94], [-3.2, 1.55, 15.94], [-1.56, 5.47, 15.94], [-1.68, 1.18, 16.81], [-3.08, 5.84, 16.81], [-4.18, 2.99, 16.94], [-0.58, 4.03, 16.94], [-3.24, 0.52, 17.38], [-1.52, 6.5, 17.38], [-0.7, 2.33, 17.51], [-4.06, 4.69, 17.51], [-3.21, 3.44, 18.38], [-1.55, 3.58, 18.38], [-0.54, 5.06, 18.38], [-4.21, 1.96, 18.38], [-4.06, 4.69, 19.25], [-0.7, 2.33, 19.25], [-1.52, 6.5, 19.39], [-3.24, 0.52, 19.39], [-0.6, 4.02, 19.82], [-4.16, 3.01, 19.81], [-3.1, 5.85, 19.96], [-1.66, 1.17, 19.96], [-0.56, 6.93, 20.83], [-4.19, 0.09, 20.82], [-3.17, 1.54, 20.82], [-1.59, 5.47, 20.83], [-1.68, 1.14, 21.72], [-3.09, 5.88, 21.72], [-4.15, 3.02, 21.75], [-0.6, 4.02, 21.8], [-3.27, 0.58, 22.32], [-1.48, 6.45, 22.33], [-0.69, 2.33, 22.37], [-4.1, 4.7, 22.36], [-3.22, 3.48, 23.22], [-1.57, 3.59, 23.28], [-0.6, 5.17, 23.18], [-4.16, 1.88, 23.14], [-4.2, 4.71, 24.08], [-0.51, 2.45, 24.05], [-0.56, 4.05, 24.68], [-4.16, 2.99, 24.6], [-9.24, 3.04, 7.35], [-5.59, 3.97, 7.35], [-5.59, 2.41, 7.87], [-9.24, 4.59, 7.87], [-8.22, 3.44, 8.67], [-6.61, 3.57, 8.66], [-5.67, 5.17, 8.7], [-9.16, 1.84, 8.7], [-9.11, 4.7, 9.55], [-5.72, 2.31, 9.55], [-6.52, 6.45, 9.55], [-8.31, 0.56, 9.54], [-5.63, 4.02, 10.09], [-9.2, 2.99, 10.1], [-8.11, 5.89, 10.16], [-6.72, 1.13, 10.16], [-5.6, 6.93, 11.05], [-9.23, 0.08, 11.05], [-8.21, 1.53, 11.05], [-6.62, 5.48, 11.05], [-6.7, 1.17, 11.92], [-8.13, 5.85, 11.92], [-9.22, 2.99, 12.04], [-5.62, 4.03, 12.04], [-8.28, 0.52, 12.48], [-6.56, 6.5, 12.48], [-5.74, 2.33, 12.62], [-9.09, 4.69, 12.62], [-8.25, 3.44, 13.49], [-6.59, 3.58, 13.49], [-5.58, 5.06, 13.49], [-9.25, 1.96, 13.49], [-9.09, 4.69, 14.36], [-5.74, 2.33, 14.36], [-6.56, 6.5, 14.49], [-8.28, 0.52, 14.49], [-5.62, 4.03, 14.93], [-9.22, 2.99, 14.93], [-8.12, 5.84, 15.06], [-6.71, 1.18, 15.06], [-5.59, 6.95, 15.94], [-9.25, 0.07, 15.94], [-8.24, 1.55, 15.94], [-6.59, 5.47, 15.94], [-6.71, 1.18, 16.81], [-8.12, 5.84, 16.81], [-9.22, 2.99, 16.94], [-5.62, 4.03, 16.94], [-8.28, 0.52, 17.38], [-6.56, 6.5, 17.38], [-5.74, 2.33, 17.51], [-9.09, 4.69, 17.51], [-8.25, 3.44, 18.38], [-6.59, 3.58, 18.38], [-5.58, 5.06, 18.38], [-9.25, 1.96, 18.38], [-9.09, 4.69, 19.25], [-5.74, 2.33, 19.25], [-6.56, 6.5, 19.39], [-8.28, 0.52, 19.39], [-5.63, 4.02, 19.81], [-9.2, 3.0, 19.82], [-8.13, 5.85, 19.95], [-6.7, 1.17, 19.95], [-5.6, 6.93, 20.82], [-9.24, 0.08, 20.82], [-8.22, 1.53, 20.82], [-6.62, 5.48, 20.81], [-6.72, 1.12, 21.7], [-8.12, 5.88, 21.71], [-9.21, 2.99, 21.75], [-5.62, 4.02, 21.74], [-8.31, 0.56, 22.32], [-6.53, 6.44, 22.32], [-5.71, 2.31, 22.3], [-9.12, 4.68, 22.32], [-8.22, 3.42, 23.17], [-6.58, 3.55, 23.16], [-5.67, 5.12, 23.14], [-9.16, 1.87, 23.15], [-9.21, 4.56, 23.99], [-5.6, 2.41, 23.95], [-5.7, 4.0, 24.6], [-9.16, 3.01, 24.57], [-7.48, 6.0, 46.4], [-7.65, 2.57, 46.41], [-5.34, 4.24, 44.5], [-9.77, 4.36, 44.5], [-7.7, 0.78, 44.8], [-0.06, 0.87, 44.68], [-5.25, 0.7, 44.69], [-7.61, 2.48, 42.99], [-7.49, 6.12, 42.98], [-2.61, 2.59, 43.03], [-2.43, 5.99, 43.03], [-0.11, 0.77, 41.27], [-5.21, 0.8, 41.28], [-2.52, 4.29, 41.28], [-4.96, 4.35, 41.25], [-0.07, 4.23, 41.25], [-2.47, 6.02, 39.56], [-2.56, 2.57, 39.56], [-7.46, 6.07, 39.52], [-7.65, 2.51, 39.52], [-5.04, 4.28, 37.8], [0.0, 4.31, 37.8], [-7.69, 0.78, 37.8], [-0.07, 0.81, 37.8], [-5.25, 0.75, 37.8], [-7.65, 2.51, 36.08], [-7.46, 6.08, 36.08], [-2.57, 2.56, 36.03], [-2.47, 6.02, 36.04], [-0.14, 0.77, 34.32], [-5.17, 0.8, 34.32], [-2.52, 4.29, 34.32], [-4.96, 4.32, 34.32], [-0.07, 4.26, 34.32], [-2.47, 6.02, 32.6], [-2.56, 2.57, 32.6], [-7.46, 6.07, 32.55], [-7.65, 2.51, 32.56], [-5.06, 4.15, 31.19], [0.13, 4.47, 31.16], [-7.74, 0.79, 30.82], [-0.1, 0.83, 30.85], [-5.3, 0.75, 30.68], [-7.76, 2.56, 29.03], [-7.57, 6.1, 29.02], [-2.14, 3.44, 29.35], [-2.42, 7.0, 28.51], [-0.32, 1.54, 27.51], [-5.9, 0.74, 27.07], [-3.4, 4.85, 27.69], [-6.53, 4.49, 26.14], [-0.92, 4.62, 26.42], [-3.47, 6.09, 25.05], [-3.38, 2.33, 26.12]], "relaxed_positions_A": [[-4.2, 3.04, 7.35], [-0.55, 3.97, 7.35], [-0.55, 2.41, 7.87], [-4.21, 4.59, 7.87], [-3.18, 3.44, 8.67], [-1.57, 3.57, 8.66], [-0.63, 5.17, 8.7], [-4.12, 1.84, 8.7], [-4.07, 4.7, 9.55], [-0.68, 2.31, 9.55], [-1.49, 6.45, 9.55], [-3.27, 0.56, 9.54], [-0.59, 4.02, 10.09], [-4.16, 2.99, 10.1], [-3.07, 5.89, 10.16], [-1.68, 1.13, 10.16], [-0.56, 6.93, 11.05], [-4.2, 0.08, 11.05], [-3.18, 1.53, 11.05], [-1.58, 5.48, 11.05], [-1.67, 1.17, 11.92], [-3.09, 5.85, 11.92], [-4.18, 2.99, 12.04], [-0.58, 4.03, 12.04], [-3.24, 0.52, 12.48], [-1.52, 6.5, 12.48], [-0.7, 2.33, 12.62], [-4.06, 4.69, 12.62], [-3.21, 3.44, 13.49], [-1.55, 3.58, 13.49], [-0.54, 5.06, 13.49], [-4.21, 1.96, 13.49], [-4.06, 4.69, 14.36], [-0.7, 2.33, 14.36], [-1.52, 6.5, 14.49], [-3.24, 0.52, 14.49], [-0.58, 4.03, 14.93], [-4.18, 2.99, 14.93], [-3.08, 5.84, 15.06], [-1.68, 1.18, 15.06], [-0.55, 6.95, 15.94], [-4.21, 0.07, 15.94], [-3.2, 1.55, 15.94], [-1.56, 5.47, 15.94], [-1.68, 1.18, 16.81], [-3.08, 5.84, 16.81], [-4.18, 2.99, 16.94], [-0.58, 4.03, 16.94], [-3.24, 0.52, 17.38], [-1.52, 6.5, 17.38], [-0.7, 2.33, 17.51], [-4.06, 4.69, 17.51], [-3.21, 3.44, 18.38], [-1.55, 3.58, 18.38], [-0.54, 5.06, 18.38], [-4.21, 1.96, 18.38], [-4.06, 4.69, 19.25], [-0.7, 2.33, 19.25], [-1.52, 6.5, 19.39], [-3.24, 0.52, 19.39], [-0.58, 4.02, 19.83], [-4.17, 2.99, 19.82], [-3.09, 5.84, 19.97], [-1.67, 1.17, 19.97], [-0.56, 6.95, 20.84], [-4.21, 0.08, 20.84], [-3.18, 1.54, 20.82], [-1.57, 5.49, 20.84], [-1.68, 1.16, 21.73], [-3.08, 5.88, 21.74], [-4.17, 3.02, 21.78], [-0.59, 4.04, 21.85], [-3.27, 0.59, 22.32], [-1.48, 6.47, 22.34], [-0.7, 2.32, 22.43], [-4.09, 4.71, 22.41], [-3.23, 3.48, 23.28], [-1.57, 3.59, 23.33], [-0.6, 5.19, 23.23], [-4.17, 1.88, 23.18], [-4.19, 4.73, 24.14], [-0.5, 2.45, 24.1], [-0.57, 4.04, 24.71], [-4.16, 2.99, 24.67], [-9.24, 3.04, 7.35], [-5.59, 3.97, 7.35], [-5.59, 2.41, 7.87], [-9.24, 4.59, 7.87], [-8.22, 3.44, 8.67], [-6.61, 3.57, 8.66], [-5.67, 5.17, 8.7], [-9.16, 1.84, 8.7], [-9.11, 4.7, 9.55], [-5.72, 2.31, 9.55], [-6.52, 6.45, 9.55], [-8.31, 0.56, 9.54], [-5.63, 4.02, 10.09], [-9.2, 2.99, 10.1], [-8.11, 5.89, 10.16], [-6.72, 1.13, 10.16], [-5.6, 6.93, 11.05], [-9.23, 0.08, 11.05], [-8.21, 1.53, 11.05], [-6.62, 5.48, 11.05], [-6.7, 1.17, 11.92], [-8.13, 5.85, 11.92], [-9.22, 2.99, 12.04], [-5.62, 4.03, 12.04], [-8.28, 0.52, 12.48], [-6.56, 6.5, 12.48], [-5.74, 2.33, 12.62], [-9.09, 4.69, 12.62], [-8.25, 3.44, 13.49], [-6.59, 3.58, 13.49], [-5.58, 5.06, 13.49], [-9.25, 1.96, 13.49], [-9.09, 4.69, 14.36], [-5.74, 2.33, 14.36], [-6.56, 6.5, 14.49], [-8.28, 0.52, 14.49], [-5.62, 4.03, 14.93], [-9.22, 2.99, 14.93], [-8.12, 5.84, 15.06], [-6.71, 1.18, 15.06], [-5.59, 6.95, 15.94], [-9.25, 0.07, 15.94], [-8.24, 1.55, 15.94], [-6.59, 5.47, 15.94], [-6.71, 1.18, 16.81], [-8.12, 5.84, 16.81], [-9.22, 2.99, 16.94], [-5.62, 4.03, 16.94], [-8.28, 0.52, 17.38], [-6.56, 6.5, 17.38], [-5.74, 2.33, 17.51], [-9.09, 4.69, 17.51], [-8.25, 3.44, 18.38], [-6.59, 3.58, 18.38], [-5.58, 5.06, 18.38], [-9.25, 1.96, 18.38], [-9.09, 4.69, 19.25], [-5.74, 2.33, 19.25], [-6.56, 6.5, 19.39], [-8.28, 0.52, 19.39], [-5.62, 4.03, 19.82], [-9.22, 2.99, 19.83], [-8.13, 5.84, 19.97], [-6.71, 1.17, 19.96], [-5.59, 6.95, 20.83], [-9.24, 0.07, 20.84], [-8.23, 1.53, 20.82], [-6.61, 5.49, 20.83], [-6.72, 1.15, 21.71], [-8.12, 5.88, 21.73], [-9.22, 2.99, 21.78], [-5.61, 4.04, 21.77], [-8.3, 0.56, 22.33], [-6.54, 6.46, 22.33], [-5.73, 2.33, 22.33], [-9.1, 4.7, 22.4], [-8.22, 3.42, 23.22], [-6.58, 3.58, 23.21], [-5.66, 5.15, 23.18], [-9.17, 1.87, 23.17], [-9.22, 4.55, 24.05], [-5.58, 2.45, 23.96], [-5.7, 4.05, 24.65], [-9.19, 3.02, 24.62], [-7.41, 5.98, 46.5], [-7.58, 2.54, 46.51], [-5.27, 4.21, 44.6], [-9.71, 4.34, 44.59], [-7.63, 0.76, 44.89], [0.01, 0.84, 44.78], [-5.19, 0.67, 44.79], [-7.54, 2.45, 43.09], [-7.42, 6.09, 43.07], [-2.54, 2.56, 43.12], [-2.36, 5.97, 43.13], [-0.05, 0.74, 41.37], [-5.14, 0.77, 41.37], [-2.45, 4.26, 41.37], [-4.89, 4.32, 41.34], [-0.0, 4.2, 41.34], [-2.4, 5.99, 39.66], [-2.5, 2.54, 39.65], [-7.4, 6.04, 39.61], [-7.58, 2.48, 39.62], [-4.97, 4.25, 37.89], [0.07, 4.28, 37.89], [-7.63, 0.76, 37.9], [0.0, 0.79, 37.89], [-5.18, 0.72, 37.9], [-7.58, 2.48, 36.18], [-7.4, 6.05, 36.17], [-2.5, 2.54, 36.13], [-2.4, 5.99, 36.14], [-0.07, 0.74, 34.41], [-5.11, 0.77, 34.41], [-2.45, 4.26, 34.41], [-4.9, 4.3, 34.41], [-0.0, 4.23, 34.42], [-2.4, 5.99, 32.7], [-2.5, 2.54, 32.69], [-7.4, 6.04, 32.65], [-7.58, 2.48, 32.66], [-5.02, 4.11, 31.23], [0.22, 4.47, 31.19], [-7.67, 0.76, 30.89], [-0.03, 0.83, 30.96], [-5.23, 0.72, 30.82], [-7.68, 2.52, 29.11], [-7.5, 6.04, 29.13], [-2.12, 3.42, 29.49], [-2.3, 6.98, 28.68], [-0.33, 1.6, 27.58], [-6.0, 0.63, 26.95], [-3.32, 4.89, 27.8], [-6.49, 4.47, 26.24], [-0.91, 4.59, 26.52], [-3.45, 6.09, 25.16], [-3.46, 2.33, 26.24]], "largest_force_eV_per_A": 0.081}, "notes_on_the_results": {"known_limit": "An outer plane is only partly filled on K₂SnCl₆(110) (which keeps Cl₂ of a plane of Cl₄) and B(11-20) (which keeps B₂ of a plane of B₄). Such a face's bare levels may be far from a real surface's, and so may the line-up where the crystals hardly bond. The comparison with measurements didn't count these among its partly filled polar planes. The crystals have begun to react or mix, which the values include, where atoms have lost at least half of their shortest bonds to their own crystal and are bonded to the other: 1 Cl of K₂SnCl₆ (from Sn to B). Our DFT code often warns that a k-mesh, which is shifted off Γ, lacks the crystal's symmetry. For 107 bulk crystals with that warning, the HSE06 gaps were within 0.1 eV of VASP's. Its effect on the slabs is untested.", "warnings": ["The slab of B carries a field, by which its levels are put 0.12 eV higher at the interface than in its middle. The values are less sure for that.", "Alone, the slab of B has states deep in its gap, as a face that isn't fully reconstructed does. Its bare levels, the dipole and the work may therefore be far from a real surface's.", "The slab of K₂SnCl₆ carries a field, by which its levels are put 0.14 eV lower at the interface than in its middle. The values are less sure for that.", "In r²SCAN's narrower gaps the two crystals' bands overlap, so charge that passes between them may make the offsets too small.", "The interface has rearranged, moving an atom of Cl in K₂SnCl₆ by 2.0 Å. The work includes that, and another search could end elsewhere."]}, "run_times": ["structure search with the learned potential PET-MAD and D3 (222 atoms): 938 s on 16 vCPUs (AMD EPYC).", "r²SCAN+rVV10 potentials and edges of a bulk crystal in our DFT code, 2 runs (9 to 12 atoms): 4 to 5 s each on 16 vCPUs (AMD EPYC).", "HSE06 band edges of a bulk crystal in our DFT code, 2 runs (9 to 12 atoms): 7 to 8 s each on 16 vCPUs (AMD EPYC, Intel Xeon).", "r²SCAN+rVV10 relaxation of a slab in our DFT code, 3 runs (54 to 222 atoms): 79 to 715 s each on 16 vCPUs (AMD EPYC, Intel Xeon).", "r²SCAN+rVV10 single point of a slab in our DFT code, 3 runs (54 to 222 atoms): 17 to 187 s each on 16 vCPUs (AMD EPYC, Intel Xeon)."]}